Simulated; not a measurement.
{"material": "Cmcm CrB(021) on R-3 ZnTiO₃(01-15)", "family": "metals on semiconductors and insulators", "design": {"substrate": "ZnTiO3", "film": "CrB", "fit": 1}, "method": "One abrupt interface between two stoichiometric slabs in vacuum, at 0 K, with the film strained to the substrate. Indices are on the axes of each space group's standard setting. Each crystal was relaxed beforehand in r²SCAN+rVV10 in VASP. The learned potential PET-MAD ranked its faces and endings, and with D3 chose the arrangement, and but for magnetic metals and some other magnets set the film's thinning and inner displacements and each slab's far face, which DFT holds as they are. r²SCAN+rVV10 in our DFT code (PAW, 480 eV, dipole correction) relaxed up to 6 Å on each side of the interface, and the same atoms of each slab alone, for up to three pairs of endings. The values are those of the pair with the highest work of separation less the cost of its two cuts, which is the potential's less what the bare slabs gain in DFT. Band edges are those of the unstrained bulk crystals in HSE06, plus any spin–orbit shift from r²SCAN in VASP, lined up by the atoms' potentials in each slab's middle, and followed to the interface along any field there.", "check_against_measurements": {"summary": "The barriers were compared with published measurements on 249 pairs, whatever face was measured and with a pair's two barriers related by its measured gap, and were 0.45 eV off for electrons and 0.53 for holes (root mean square), with the largest misses on wide gaps. Their differences between two substrates under one metal beat predicting none, though for electrons only narrowly without the gaps of over 5 eV, but those between two metals on one substrate didn't: they were 0.44 eV off against 0.38, though 70% of those measured at 0.2 eV or more had the right sign. The works were compared with those of 62 pairs, mostly from liquid drops on ceramics or glass and then raised by 28% (the median by which the solid metals' calculated surface energies exceed their liquids' measured surface tensions), and were 0.76 J/m² too high on average, most of all on nitrides, SiC and diamond, and their differences were worse than predicting none (1.04 against 0.54 J/m²). The dipole is unchecked. Where two metals' barriers were calculated to differ by 0.65 eV or more, the measured difference was typically a third of that, so a ranking of metals is the calculation's, and may not hold in real contacts. The 25 electron barriers that were calculated at 0.6 eV or less, with 1.5 eV or more for holes, were 0.5 eV too low on average. About a fifth of the library was added after this comparison: most of its magnets, ordered alloys and semimetals, every crystal of over 24 atoms, and those with Pr, Nd or a noble gas. Eleven electron barriers with those metals, seven of them Cr's, were then 0.77 eV off, or 0.43 without Cr on BN, which was 2.2 eV too low. Three more were stopped unfinished.", "properties": {"electron barrier": {"bar": "missed, with an error in a change of substrate of 0.63 eV, against a bar of 0.40 and 1.31 for predicting no change", "least_change_taken_as_resolved": "0.65 eV"}, "hole barrier": {"bar": "missed, with an error in a change of substrate of 0.80 eV, against a bar of 0.40 and 1.71 for predicting no change", "least_change_taken_as_resolved": "0.8 eV"}}, "failed": {"a barrier's change between two metals on one substrate": "an error of 0.44 eV, against a bar of 0.40 and 0.38 for predicting no change", "work of separation": "an error in a change of 1.04 J/m², against a bar of 0.45 and 0.54 for predicting no change"}}, "known_limit": "Against measurements of liquid metals on crystals with a gap, this method's works of separation did worse than predicting no change. They are those of ideal, clean faces, and can be many times the measured ones, above all on diamond, SiC and nitrides. Our DFT code often warns that a k-mesh, which is shifted off Γ, lacks the crystal's symmetry. For 107 bulk crystals with that warning, the HSE06 gaps were within 0.1 eV of VASP's. Its effect on the slabs is untested.", "warnings": ["Nothing tests how far the two crystals would react in time, or whether this interface could be grown. Other faces, endings or oxygen contents can give very different values."], "caution": "Some of these results are doubtful; see the notes after them.", "substrate": {"formula": "ZnTiO3", "space_group": "R-3", "lattice_lengths_A": [5.069, 5.069, 13.822], "face": "(01-15)", "cells_in_the_ending": 1, "outer_planes_before_relaxing": "O, ZnTiO at 0.7 Å, O at 1.0 Å, ZnO at 1.6 Å (the cut goes through a plane of O₂, and leaves it partly filled, with O)", "on_the_relaxed_bare_face": "each element's outermost atom lies at a depth of 0.0 Å for O, 0.9 Å for Ti and 1.2 Å for Zn", "hse06_gap_eV": 4.76, "r2scan_rvv10_gap_without_spin_orbit_coupling_eV": 3.45, "spin_orbit_coupling_included": true, "bare_ionisation_energy_eV": 8.22, "bare_electron_affinity_eV": 3.45}, "film": {"formula": "CrB", "space_group": "Cmcm", "lattice_lengths_A": [2.905, 7.79, 2.899], "face": "(021)", "cells_in_the_ending": 1, "outer_planes_before_relaxing": "Cr₂, B at 1.0 Å, B at 1.5 Å, Cr₂ at 2.4 Å", "on_the_relaxed_bare_face": "each element's outermost atom lies at a depth of 0.0 Å for Cr and 0.7 Å for B", "note": "The lattice lengths are the unstrained crystal's, and the bare levels the strained film's.", "bare_work_function_eV": 4.72}, "fit": "3 cells of CrB(021) on 1 of ZnTiO₃(01-15), with [11-2] along [2-1-10], in 43.8 Å² and 140 atoms; the film is strained by +3.6% and +0.0% in the plane and −0.7% along its normal", "values": {"electron_barrier_eV": 1.27, "hole_barrier_eV": 3.49, "work_of_separation_J_per_m2": 3.03, "shortest_distance_across_A": 1.93, "interface_dipole_eV": -0.0}, "standard_errors": {}, "definitions": {"electron_barrier_eV": "The substrate's conduction edge less the Fermi level.", "hole_barrier_eV": "The Fermi level less the substrate's valence edge.", "work_of_separation_J_per_m2": "The energy to part the interface into two relaxed slabs, with the film still strained.", "shortest_distance_across_A": "The shortest distance between an atom of the substrate and one of the film.", "interface_dipole_eV": "How far joining raises the film's levels against the substrate's, from where a common vacuum level puts them."}, "search": ["the learned potential PET-MAD, with D3's dispersion, relaxed 120 placings of 6 pairs of endings, and has a work of separation of 3.19 J/m² for this one", "ZnTiO₃ ends, before relaxing and in one cell of its face, in O, ZnTiO at 0.7 Å, O at 1.0 Å, ZnO at 1.6 Å (the cut goes through a plane of O₂, and leaves it partly filled, with O)", "CrB ends, before relaxing and in one cell of its face, in Cr₂, B at 1.0 Å, B at 1.5 Å, Cr₂ at 2.4 Å"], "other_endings": ["in the same DFT with CrB ending in B, B at 0.6 Å, Cr₂ at 1.4 Å, B at 2.3 Å, which ranks 0.19 J/m² behind: electron barrier 1.23 eV, hole barrier 3.53 eV, dipole +0.70 eV and work of separation 2.81 J/m², with a bare work function of 5.39 eV for CrB and B–O nearest across (its joined cell's furthest atom, of Zn, moved 0.58 Å)", "in the same DFT with ZnTiO₃ ending in ZnO, TiO at 0.4 Å, O₂ at 1.0 Å, ZnTiO at 1.6 Å, which ranks 0.28 J/m² behind: electron barrier 0.87 eV, hole barrier 3.89 eV, dipole +0.53 eV and work of separation 2.68 J/m², with a bare ionisation energy of 8.08 eV for ZnTiO₃ and Cr–O nearest across (its joined cell's furthest atom, of O, moved 0.91 Å; less sure, for the start of a reaction or of mixing)"], "bonding": "shortest distance across 1.93 Å (Cr–O, the film's atom first); contacts within 1.17 times their covalent radii and 0.7 Å of both atoms' shortest: Cr–O 13.7 per nm² at 1.93–2.13 Å, Cr–Zn 6.8 per nm² at 2.46–2.77 Å, B–Ti 2.3 per nm² at 2.68 Å", "structure": {"cell_A": [[5.069, 0.0, 0.0], [-2.535, 8.647, 0.0], [0.0, 0.0, 43.2]], "symbols": "O Ti O Zn O O Zn O Ti O O Ti O Zn O O Zn O Ti O O Ti O Zn O O Zn O Ti O O Ti O Zn O O Zn O Ti O O Ti O Zn O O Zn O Ti O O Ti O Zn O O Zn O Ti O O Ti O Zn O O Zn O Ti O O Ti O Zn O O Zn O Ti O B B Cr Cr B B Cr Cr B B Cr Cr B B Cr Cr B B Cr Cr B B Cr Cr B B Cr Cr B B Cr Cr B B Cr Cr B B Cr Cr B B Cr Cr B B Cr Cr B B Cr Cr B B Cr Cr B B Cr Cr", "substrate_atoms": 80, "positions_from_the_learned_potential_A": [[-0.92, 6.75, 6.54], [2.71, 6.08, 7.41], [1.61, 7.77, 7.04], [-0.03, 0.59, 7.74], [3.21, 4.36, 7.68], [1.84, 0.57, 7.88], [-0.12, 3.94, 8.39], [0.92, 5.58, 8.25], [0.07, 7.29, 7.99], [4.2, 1.94, 8.81], [-1.66, 6.74, 8.98], [2.53, 1.28, 9.43], [1.45, 2.9, 9.48], [2.47, 4.56, 9.67], [0.71, 8.13, 9.77], [-0.75, 4.17, 10.35], [2.48, 7.54, 10.53], [0.95, 0.65, 10.65], [0.0, 2.25, 10.75], [1.68, 5.61, 11.18], [3.37, 1.7, 11.31], [-0.01, 5.07, 11.81], [-0.98, 6.65, 11.85], [-0.0, 8.41, 11.92], [0.7, 3.13, 12.22], [1.83, 7.89, 12.62], [2.53, 2.62, 12.88], [3.52, 4.38, 13.01], [2.53, 5.98, 13.05], [1.68, 0.68, 13.53], [0.85, 5.41, 13.65], [0.0, 0.11, 14.13], [4.09, 1.7, 14.18], [0.0, 3.46, 14.3], [-1.83, 6.84, 14.56], [1.83, 2.95, 14.96], [0.0, 6.34, 15.22], [0.98, 8.09, 15.34], [2.53, 1.05, 15.39], [-0.85, 4.39, 15.87], [0.85, 0.47, 15.99], [2.53, 3.82, 16.47], [1.55, 5.42, 16.52], [2.53, 7.18, 16.64], [3.23, 1.91, 16.9], [-0.7, 6.67, 17.3], [0.0, 1.41, 17.56], [0.98, 3.16, 17.68], [0.0, 4.76, 17.73], [1.68, 8.11, 18.21], [3.39, 4.19, 18.33], [-0.0, 7.54, 18.81], [1.55, 0.49, 18.85], [2.53, 2.24, 18.98], [0.7, 5.63, 19.24], [4.34, 1.74, 19.72], [2.52, 5.11, 19.87], [-1.56, 6.87, 20.03], [2.55, 8.48, 20.05], [1.68, 3.15, 20.6], [0.87, 7.89, 20.64], [0.03, 2.56, 21.22], [-1.0, 4.17, 21.27], [-0.06, 5.95, 21.26], [0.75, 0.7, 21.54], [1.79, 5.46, 21.94], [2.58, 0.27, 22.09], [3.53, 1.95, 22.53], [2.54, 3.56, 22.46], [-0.91, 6.92, 22.86], [0.85, 2.99, 23.07], [2.4, 6.42, 23.36], [1.46, 8.03, 23.42], [-0.34, 1.39, 24.2], [3.1, 4.42, 24.02], [2.04, 0.59, 24.88], [0.0, 4.07, 24.54], [0.97, 5.79, 24.56], [-0.09, 7.42, 24.59], [-1.88, 6.91, 25.27], [-1.0, 7.24, 36.66], [2.45, 6.75, 36.36], [0.65, 7.77, 35.62], [-1.89, 8.54, 35.4], [2.29, 6.7, 34.63], [0.69, 6.21, 34.13], [-1.02, 7.25, 33.3], [1.52, 8.03, 33.12], [0.65, 6.19, 32.34], [-1.81, 8.58, 31.81], [2.39, 6.74, 31.02], [-0.13, 7.52, 30.83], [-1.85, 8.57, 30.04], [1.6, 8.07, 29.5], [0.74, 6.24, 28.72], [-1.76, 7.01, 28.51], [1.57, 8.07, 27.72], [-0.01, 7.58, 27.15], [0.8, 0.03, 26.42], [1.63, 6.47, 26.33], [-0.16, 4.36, 36.66], [3.3, 3.87, 36.36], [1.5, 4.88, 35.62], [-1.04, 5.66, 35.4], [3.13, 3.81, 34.63], [1.53, 3.32, 34.13], [-0.18, 4.37, 33.3], [2.37, 5.15, 33.12], [1.5, 3.31, 32.34], [-0.96, 5.7, 31.81], [3.23, 3.86, 31.02], [0.71, 4.64, 30.83], [-1.0, 5.69, 30.05], [2.44, 5.19, 29.51], [1.57, 3.36, 28.73], [-0.94, 4.12, 28.53], [2.36, 5.13, 27.73], [0.77, 4.62, 27.13], [-0.94, 5.78, 26.62], [2.64, 3.67, 26.23], [0.69, 1.48, 36.66], [4.14, 0.99, 36.36], [2.34, 2.0, 35.62], [-0.2, 2.78, 35.4], [3.98, 0.93, 34.63], [2.38, 0.44, 34.13], [0.67, 1.49, 33.3], [3.21, 2.27, 33.12], [2.34, 0.43, 32.34], [-0.12, 2.82, 31.81], [4.08, 0.98, 31.02], [1.55, 1.76, 30.83], [-0.16, 2.8, 30.05], [3.27, 2.3, 29.53], [2.41, 0.47, 28.7], [-0.09, 1.25, 28.53], [3.18, 2.31, 27.77], [1.61, 1.88, 27.15], [-0.18, 2.76, 26.61], [3.32, 0.82, 26.33]], "relaxed_positions_A": [[-0.92, 6.75, 6.54], [2.71, 6.08, 7.41], [1.61, 7.77, 7.04], [-0.03, 0.59, 7.74], [3.21, 4.36, 7.68], [1.84, 0.57, 7.88], [-0.12, 3.94, 8.39], [0.92, 5.58, 8.25], [0.07, 7.29, 7.99], [4.2, 1.94, 8.81], [-1.66, 6.74, 8.98], [2.53, 1.28, 9.43], [1.45, 2.9, 9.48], [2.47, 4.56, 9.67], [0.71, 8.13, 9.77], [-0.75, 4.17, 10.35], [2.48, 7.54, 10.53], [0.95, 0.65, 10.65], [0.0, 2.25, 10.75], [1.68, 5.61, 11.18], [3.37, 1.7, 11.31], [-0.01, 5.07, 11.81], [-0.98, 6.65, 11.85], [-0.0, 8.41, 11.92], [0.7, 3.13, 12.22], [1.83, 7.89, 12.62], [2.53, 2.62, 12.88], [3.52, 4.38, 13.01], [2.53, 5.98, 13.05], [1.68, 0.68, 13.53], [0.85, 5.41, 13.65], [0.0, 0.11, 14.13], [4.09, 1.7, 14.18], [0.0, 3.46, 14.3], [-1.83, 6.84, 14.56], [1.83, 2.95, 14.96], [0.0, 6.34, 15.22], [0.98, 8.09, 15.34], [2.53, 1.05, 15.39], [-0.85, 4.39, 15.87], [0.85, 0.47, 15.99], [2.53, 3.82, 16.47], [1.55, 5.42, 16.52], [2.53, 7.18, 16.64], [3.23, 1.91, 16.9], [-0.7, 6.67, 17.3], [0.0, 1.41, 17.56], [0.98, 3.16, 17.68], [0.0, 4.76, 17.73], [1.68, 8.11, 18.21], [3.39, 4.19, 18.33], [0.0, 7.54, 18.81], [1.55, 0.49, 18.85], [2.53, 2.24, 18.98], [0.7, 5.63, 19.24], [4.34, 1.74, 19.71], [2.52, 5.11, 19.89], [-1.55, 6.87, 20.02], [2.55, 8.5, 20.07], [1.67, 3.17, 20.58], [0.86, 7.9, 20.64], [0.03, 2.58, 21.23], [-1.01, 4.18, 21.22], [-0.08, 5.96, 21.28], [0.76, 0.7, 21.54], [1.76, 5.5, 21.93], [2.59, 0.27, 22.11], [3.52, 1.97, 22.55], [2.53, 3.58, 22.45], [-0.91, 6.96, 22.87], [0.85, 3.02, 23.05], [2.4, 6.41, 23.38], [1.46, 8.05, 23.47], [-0.46, 1.41, 24.28], [3.17, 4.52, 23.89], [2.03, 0.52, 25.01], [-0.03, 4.04, 24.6], [1.0, 5.8, 24.62], [-0.11, 7.38, 24.6], [-1.87, 6.86, 25.33], [-1.02, 7.22, 36.8], [2.43, 6.73, 36.49], [0.63, 7.74, 35.76], [-1.91, 8.52, 35.54], [2.27, 6.67, 34.77], [0.67, 6.18, 34.26], [-1.04, 7.23, 33.43], [1.5, 8.01, 33.25], [0.63, 6.17, 32.48], [-1.83, 8.56, 31.94], [2.37, 6.72, 31.15], [-0.14, 7.5, 30.97], [-1.86, 8.55, 30.18], [1.58, 8.05, 29.63], [0.72, 6.21, 28.86], [-1.77, 6.98, 28.67], [1.57, 8.04, 27.84], [-0.02, 7.54, 27.28], [0.8, -0.03, 26.53], [1.63, 6.44, 26.43], [-0.18, 4.33, 36.8], [3.28, 3.85, 36.49], [1.48, 4.86, 35.76], [-1.06, 5.64, 35.54], [3.11, 3.79, 34.77], [1.51, 3.3, 34.26], [-0.2, 4.34, 33.43], [2.35, 5.12, 33.25], [1.48, 3.28, 32.48], [-0.98, 5.67, 31.94], [3.21, 3.84, 31.15], [0.7, 4.62, 30.97], [-1.02, 5.66, 30.18], [2.42, 5.16, 29.64], [1.55, 3.34, 28.85], [-0.95, 4.1, 28.68], [2.34, 5.13, 27.86], [0.73, 4.63, 27.24], [-0.97, 5.76, 26.75], [2.53, 3.61, 26.48], [0.67, 1.45, 36.8], [4.12, 0.97, 36.49], [2.32, 1.98, 35.76], [-0.22, 2.75, 35.54], [3.96, 0.91, 34.77], [2.36, 0.42, 34.26], [0.65, 1.46, 33.43], [3.19, 2.24, 33.25], [2.32, 0.4, 32.48], [-0.14, 2.79, 31.94], [4.06, 0.95, 31.15], [1.54, 1.74, 30.97], [-0.18, 2.77, 30.18], [3.26, 2.27, 29.65], [2.4, 0.43, 28.82], [-0.1, 1.23, 28.68], [3.18, 2.27, 27.89], [1.57, 1.81, 27.26], [-0.18, 2.75, 26.69], [3.3, 0.78, 26.45]], "largest_force_eV_per_A": 0.076}, "notes_on_the_results": {"warnings": ["ZnTiO₃'s bare levels, and so the dipole, are those of its partly filled plane, and may be far from a real surface's. So may the line-up, where the crystals hardly bond.", "The crystals have begun to react or mix, and the values include that. These atoms have lost at least half of their shortest bonds to their own crystal, and are bonded to the other: 1 O of ZnTiO₃ (from Zn to Cr)."]}, "run_times": ["structure search with the learned potential PET-MAD and D3 (140 atoms): 354 s on 16 vCPUs (Intel Xeon).", "r²SCAN+rVV10 potentials and edges of a bulk crystal in our DFT code (10 atoms): 10 s on 16 vCPUs (AMD EPYC).", "HSE06 band edges of a bulk crystal in our DFT code (10 atoms): 10 s on 16 vCPUs (AMD EPYC).", "r²SCAN+rVV10 relaxation of a slab in our DFT code, 7 runs (60 to 140 atoms): 45 to 719 s each on 16 vCPUs (Intel Xeon).", "r²SCAN+rVV10 single point of a slab in our DFT code, 7 runs (60 to 140 atoms): 64 to 477 s each on 16 vCPUs (Intel Xeon)."]}